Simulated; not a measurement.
{"formula": "La3BC2F2", "space_group": "Pnma", "property": "plasma frequency and Fermi velocity", "method": {"name": "r²SCAN", "program": "The DFT code and BoltzTraP2 26.3.1", "known_error": "In our tests on 28 metals, its plasma frequencies missed the measured ones by 13% in the median and were mostly too high, most of all in the magnets Fe and FeSn, at 1.7 and 2.6 times the measured."}, "caution": "Some of these results are doubtful; see the notes after them.", "structure": {"cell": {"a": 13.507, "b": 3.747, "c": 11.176}, "sites": [["La", "4c", 0.124, 0.25, 0.0857], ["La", "4c", 0.3572, 0.25, 0.897], ["La", "4c", 0.3602, 0.25, 0.2646], ["B", "4c", 0.2262, 0.25, 0.5812], ["C", "4c", 0.2661, 0.25, 0.7061], ["C", "4c", 0.2706, 0.25, 0.4585], ["F", "4c", 0.0207, 0.25, 0.8917], ["F", "4c", 0.0442, 0.25, 0.2911]], "relaxed_in": "r²SCAN", "starting_structure": "a guess, made by putting other elements into another crystal's structure, and relaxing or resizing it with learned potentials"}, "values": {"plasma_frequency_eV": null, "rms_fermi_velocity_1e5_m_per_s": null, "resistivity_times_mean_free_path_1e-16_ohm_m2": null}, "ground_state": {"method": "r²SCAN", "program": "dft", "energy_above_hull_meV_per_atom": 0, "magnetic_order": "none"}, "notes_on_the_results": {"notes": ["The sums over the Fermi surface are at 300 K, without spin–orbit coupling. The plasma frequency is Drude's, unscreened. All electrons are taken to have one mean free path λ, which isn't calculated. Correlations that make electrons heavier are left out. The figures below failed a check, so they are only a guide, and aren't given as values.", "The plasma frequency is 2.60 eV along c, 0.96 along b and 0.50 along a, with a root mean square of 1.63. The root-mean-square velocity is 2.85 × 10⁵ m/s. On their own k-mesh, these sums have 0.22 states per eV and atom at the Fermi level.", "The resistivity times λ is 28.0 × 10⁻¹⁶ Ω m² along c, 128 along b and 363 along a, with a harmonic mean of 64.8.", "These figures fail our check of the slopes at some points, where the interpolated ones are about 8% too shallow."]}, "run_times": {"this_property": ["r²SCAN single point with band energies, 21 runs (32 atoms, 108 k-points): from 31 s (bands at 40 k-points) to 4.1 min (bands at 1,200 k-points) on 16 vCPUs (AMD EPYC), summing to 54 min.", "BoltzTraP2, band interpolation and Boltzmann transport, 5 runs (32 atoms, 8 bands): from 3 s (40 irreducible k-points) to 11 s (1,205 irreducible k-points) on 4 vCPUs (AMD EPYC), summing to 24 s.", "BoltzTraP2, band interpolation and Boltzmann transport, 2 runs (32 atoms, 8 bands): 40 s (3,200 irreducible k-points) and 3.9 min (8,400 irreducible k-points) on 32 vCPUs (Intel Xeon).", "Together these used 17 vCPU-hours."]}}